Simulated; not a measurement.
{"formula": "Rb4BaGe3O9", "space_group": "C2", "property": "orbital make-up of the electronic states", "method": {"name": "r²SCAN, with Löwdin's projections of the states", "program": "our DFT code", "known_error": "In our tests on 61 crystals, our DFT code and VASP agreed within 0.05 eV on a centre and 1 point on a share nine times in ten, but another choice of orbitals often changes a share by 10 to 60% of itself, and typically moves a centre by 0.1 eV, or by 0.3 for an early metal's d and 0.7 for a metal's p."}, "notes": ["Our DFT code projects the states on free atoms' orbitals, made orthogonal by Löwdin's method, and our own script averages over energy, so counts and shares are approximate.", "A shell's centre is the mean energy of the middle 80% of its filled states, over all its element's atoms, and its marks are the means around their 10% and 90% points. Its count includes its share of the bonds, so a formally empty shell has one too.", "What a shell has below the lowest energy that is counted, as in the 2s bands of N, O and F, is left out, so its count can be short.", "Energies are from the valence-band top, and states are counted down to −12 eV, or −17 for Rb 4p, Ba 5p and Ge 4s. A shell may have gaps between its marks, so its centre is a mean and needn't be a level. Weight in a distant band can pull a mark far out, and the centre too.", "The shares of the highest filled and the lowest empty state are means over any states that are degenerate with them. Those within 0.3 eV can differ, since a flatter band nearby can outweigh that state.", "The empty d shell of Ba is projected on for the shares, and not for the counts.", "The d shell of Ba is wide enough to take in part of the neighbours' states, so its weight in the filled states can be too high.", "These states are calculated without spin–orbit coupling, which would split Ba 5p and Rb 4p.", "The remaining notes are on the crystal's structure and ground state.", "The gap in r²SCAN is typically 20 to 30% too narrow, by our tests."], "caution": "Some of these results are doubtful; see the notes after them.", "values": {"filled_shells": {"Rb 4p": {"electrons_per_atom": 6.0, "centre_eV": -9.14, "lower_mark_eV": -9.5, "upper_mark_eV": -8.7}, "Ba 5p": {"electrons_per_atom": 5.9, "centre_eV": -10.1, "lower_mark_eV": -10.2, "upper_mark_eV": -8.7}, "Ge 4s": {"electrons_per_atom": 0.6, "centre_eV": -6.59, "lower_mark_eV": -10.8, "upper_mark_eV": -3.9}, "Ge 4p": {"electrons_per_atom": 1.0, "centre_eV": -3.38, "lower_mark_eV": -6.6, "upper_mark_eV": -1.3}, "O 2p": {"electrons_per_atom": 5.2, "centre_eV": -1.55, "lower_mark_eV": -4.9, "upper_mark_eV": -0.2}}, "shares_within_0.3_eV_of_the_valence_band_top_percent": {"O 2p": 95, "Ba 5d": 1, "the rest": 3}, "shares_within_0.3_eV_of_the_conduction_band_bottom_percent": {"O 2p": 11, "Ge 4s": 10, "Ge 4p": 1, "Ba 5d": 1, "the rest": 78}, "shares_of_the_highest_filled_state_percent": {"O 2p": 97, "the rest": 3}, "shares_of_the_lowest_empty_state_percent": {"O 2p": 9, "Ge 4s": 9, "the rest": 82}}, "structure": {"cell": {"a": 8.445, "b": 12.72, "c": 11.672, "beta": 90.54}, "sites": [["Rb", "2a", 0, 0, 0], ["Rb", "2a", 0, 0.401, 0], ["Rb", "2b", 0, 0.4546, 0.5], ["Rb", "2b", 0, 0.9792, 0.5], ["Rb", "4c", 0.0517, 0.7818, 0.7535], ["Rb", "4c", 0.2176, 0.4858, 0.7543], ["Ba", "4c", 0.0125, 0.2234, 0.268], ["Ge", "4c", 0.1928, 0.7035, 0.4652], ["Ge", "4c", 0.1935, 0.6977, 0.03], ["Ge", "4c", 0.2212, 0.5259, 0.2427], ["O", "2a", 0, 0.7525, 0], ["O", "2b", 0, 0.7544, 0.5], ["O", "4c", 0.0741, 0.0181, 0.7512], ["O", "4c", 0.1199, 0.4094, 0.2575], ["O", "4c", 0.1441, 0.6139, 0.349], ["O", "4c", 0.1553, 0.5765, 0.106], ["O", "4c", 0.2073, 0.3094, 0.5905], ["O", "4c", 0.2122, 0.1673, 0.0965], ["O", "4c", 0.2199, 0.2875, 0.8782], ["O", "4c", 0.226, 0.1366, 0.4201]], "relaxed_in": "r²SCAN", "starting_structure": "a guess, made by putting other elements into another crystal's structure, and relaxing or resizing it with learned potentials"}, "ground_state": {"method": "r²SCAN", "program": "our DFT code", "energy_above_hull_meV_per_atom": 0, "magnetic_order": "none"}, "notes_on_the_results": {"notes": ["The highest energy at which Rb 4p holds most of the states is −8.62 eV, and the next band begins 0.70 eV above that. The highest energy at which Ba 5p holds most of the states is −10.02 eV, and the next band begins 0.25 eV above that.", "The rest of the states lies in shells that aren't named, such as most elements' outer s, or in no orbital, as between the atoms. At the conduction-band bottom it is so large that the named shells are a poor description. Most metals' empty p shells aren't projected on, so their neighbours' counts and shares take in part of that weight."]}, "run_times": {"this_property": ["Our DFT code, r²SCAN single point with density of states, 2 runs (34 atoms, 48 k-points, 320-point k-mesh for the density of states): 4.7 to 5.7 min each on 16 vCPUs (Intel Xeon).", "Of these, the runs added for the analysis of the shells (methods run: r²SCAN) used 75 vCPU-minutes.", "Of these, the runs added for the analysis of the band edges (methods run: r²SCAN) used 90 vCPU-minutes.", "A calculation may also rest on runs that weren't added for it."]}}